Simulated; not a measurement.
{"formula": "BaMo3As3", "space_group": "P6_3/m", "property": "plasma frequency and Fermi velocity", "method": {"name": "r²SCAN", "program": "The DFT code and BoltzTraP2 26.3.1", "known_error": "In our tests on 28 metals, its plasma frequencies missed the measured ones by 13% in the median and were mostly too high, most of all in the magnets Fe and FeSn, at 1.7 and 2.6 times the measured."}, "notes": ["BoltzTraP2 interpolated the bands from 510 irreducible k-points. The sums over the Fermi surface are at 300 K, without spin–orbit coupling. The plasma frequency is Drude's, unscreened. All electrons are taken to have one mean free path λ, which isn't calculated. Correlations that make electrons heavier are left out."], "values": {"plasma_frequency_eV": 1.76, "rms_fermi_velocity_1e5_m_per_s": 2.07, "resistivity_times_mean_free_path_1e-16_ohm_m2": 35.2, "lowest_plasma_frequency_eV": 1.31, "highest_plasma_frequency_eV": 2.41, "resistivity_times_mean_free_path_along_best_axis_1e-16_ohm_m2": 19.6, "resistivity_times_mean_free_path_along_worst_axis_1e-16_ohm_m2": 58.4}, "structure": {"cell": {"a": 9.146, "c": 4.445}, "sites": [["Ba", "2c", "1/3", "2/3", 0.25], ["Mo", "6h", 0.0409, 0.1908, 0.25], ["As", "6h", 0.3639, 0.2877, 0.25]], "relaxed_in": "r²SCAN", "starting_structure": "a guess, made by putting other elements into another crystal's structure, and relaxing or resizing it with learned potentials"}, "ground_state": {"method": "r²SCAN", "program": "dft", "energy_above_hull_meV_per_atom": 31, "magnetic_order": "none"}, "notes_on_the_results": {"notes": ["The plasma frequency is 1.31 eV in the ab plane and 2.41 along c, with a root mean square of 1.76. On their own k-mesh, these sums have 0.63 states per eV and atom at the Fermi level.", "The resistivity times λ is 58.4 × 10⁻¹⁶ Ω m² in the ab plane and 19.6 along c, with a harmonic mean of 35.2."]}, "run_times": {"this_property": ["r²SCAN single point with band energies, 7 runs (14 atoms, 225 k-points): from 18 s (bands at 72 k-points) to 59 s (bands at 320 k-points) on 16 vCPUs (Intel Xeon), summing to 4.5 min.", "BoltzTraP2, band interpolation and Boltzmann transport, 4 runs (14 atoms, 6 bands): from 2 s (30 irreducible k-points) to 3 s (510 irreducible k-points) on 4 vCPUs (Intel Xeon), summing to 9 s.", "Together these used 72 vCPU-minutes."]}}